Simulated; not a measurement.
{"reaction": "Ir(cod)Cp + CH3OH → Ir(CH3O)(cod) + CpH", "what": "Protolysis in the gas: the CH3O of CH3OH takes the place of Cp on Ir, and that leaves with its H.", "abbreviations": {"cod": "1,5-cyclooctadiene, C8H12", "CpH": "cyclopentadiene, C5H6", "Cp": "cyclopentadienyl, C5H5"}, "about": "One reaction of two uncharged molecules in the gas. The first is a precursor for atomic layer or chemical vapour deposition, a fragment of one or the product of its earlier exchanges, and the other a co-reactant, etchant, by-product or radical that it may meet. Such reactions run where doses overlap, and are only analogues of those on a surface. The reaction was listed by rule, so the same pair may react faster in another way, and its molecules may never have been made. Each is taken as a monomer, though some, such as BH3 and many of Al's, dimerise. Formulas show which atoms are joined, and no multiple bonds.", "method": {"program": "PySCF 2.15.1, in Gaussian basis sets with density fitting. Elements beyond Kr have scalar-relativistic core potentials, and lighter ones no relativity.", "search": "The learned potential OrbMol-v2 searched each molecule's shapes, conformers and spins. It sought the path from random guesses with the bonds half made, and by drawing the free molecules together, and followed each saddle down on both sides. Isomers of one complex are taken to interconvert freely.", "structures": "The lowest few forms of each molecule and the lowest path's saddles were relaxed in ωB97X-D3(BJ), in def2-TZVP with def2-SVP on C and H. So were that path's intermediates, and the reactants' complex and the deepest one where the potential binds them by over 34 kJ/mol, in one whole spin. That functional also gave the harmonic vibrations (by finite differences), the dipoles, the Mayer bond orders and the Hirshfeld charges, whose free atoms are spherical, spin-restricted Hartree–Fock ones.", "energies": "Single points on those structures in def2-TZVPD, with no counterpoise correction. ωB97M-V is the main method, and each molecule has the spin that is lowest in it. Open shells are unrestricted, and so is a singlet saddle, pair's complex or molecule with a partly filled d shell, where ωB97X-D3(BJ) finds that lower. Those states were tested for stability only in that functional, from which the others start. The d⁰ molecules of Cr, Ru and Os were tested too, unless a doubt says otherwise, but are taken as open shells only where all four functionals prefer that by 8 kJ/mol or more, since exact exchange favours it. Other singlet molecules are restricted and untested. r²SCAN has no exact exchange, and usually puts barriers too low. Spin–orbit coupling is left out, but for the levels of free O, OH and halogen atoms, which are from separate first-order PBE0 runs in our DFT code.", "thermal_terms": "Ideal gases at 1 bar, of rigid rotors with unscaled harmonic vibrations, each in one conformer. The entropy of modes under about 100 cm⁻¹ is damped by Grimme's formula. All the methods share these terms.", "rates": "Transition-state theory from the free reactants over each saddle, with Eckart's tunnelling. That is in series with their meeting, as hard spheres 5 Å across, and with the products' parting, by detailed balance with such a meeting (or for a single product, with its falling apart at kT/h). They're forward rates, in the limit of high pressure, with any complex in a steady state. An error of 10 kJ/mol changes one eightfold at 300 °C. The shared entropies' error can be tenfold too, and isn't in the spread."}, "known_errors": ["Against measurements on small molecules, ωB97M-V missed three of our five marks. Its reaction enthalpies are off by 7 kJ/mol on average (8%) in 27 cases with no transition metal, which passed, and by 20 (24%) in 14 with one, which missed. Its 16 rates of abstraction are off threefold on average, which passed. Its 12 other rates are off twentyfold, and their changes between like cases by 106%, which missed. The worst are its only two of transition metals: Ti(NMe2)4 with NH3 is ten million times too slow, for no known reason, and Fe(CO)4 with H2, which changes spin, 20,000 times too fast. Its 20 activation energies are off by 7 kJ/mol (42%), which missed. In that order CCSD(T), which lacks that Ti case, is off by 6%, 16%, elevenfold, eightfold and 21%. Four more cases have no calculated rate. Nearly all the rates are of silanes and germanes, and none is of Mo, W, Ru, Rh or Ir, nor of an exchange between centres, a silylation, an addition to an oxo or a transfer of O.", "In 47 random cases with a rate, most of them small, a separate search from other random starts gave one over ten times higher in 1 (2%), by 300,000 times, and over ten times lower in 2.", "DFT refines only the potential's lowest saddle for a stage, unless that fails. "], "molecules": {"Ir(cod)Cp": {"spin": "singlet", "reacting_bonds": ["Ir–C 2.19 Å, order 0.47; summed over that group's 5 donor atoms, 1.99"], "charges_e": ["Ir +0.19"], "dipole_D": 0.89, "symmetry_number": 1}, "CH3OH": {"spin": "singlet", "reacting_bonds": ["H–O 0.96 Å, order 0.98"], "dipole_D": 1.78, "symmetry_number": 1}, "Ir(CH3O)(cod)": {"spin": "singlet", "reacting_bonds": ["Ir–O 1.93 Å, order 0.77"], "charges_e": ["Ir +0.30"], "dipole_D": 1.93, "symmetry_number": 1}, "CpH": {"spin": "singlet", "reacting_bonds": ["H–C 1.11 Å, order 0.92"], "dipole_D": 0.49, "symmetry_number": 2}}, "reaction_enthalpy_at_298_K_kJ_mol": {"ωB97M-V": 193.4, "PW6B95-D3(BJ)": 185.6, "PBE0-D3(BJ)": 186.5, "r²SCAN-D4": 165.6, "range": "27.8 kJ/mol, 15% of their mean size", "signs": "agree"}, "of_which_zero_point_kJ_mol": -4.1, "reaction_entropy_at_298_K_J_mol_K": 20.8, "ωB97M-V_reaction_free_energy_at_1_bar_kJ_mol": {"100 °C": 185.7, "200 °C": 183.7, "300 °C": 181.8, "400 °C": 180.0}, "paths": [{"whole_spin": "singlet", "tries": 160, "path": "The lowest found. A lower one may exist.", "stages": [{"saddle_between": "the reactants' complex and the products' complex, by descents on the potential, whose saddle is like this one", "imaginary_mode_cm-1": "863i", "enthalpy_over_the_free_reactants_at_298_K_kJ_mol": {"ωB97M-V": 116.0, "PW6B95-D3(BJ)": 112.7, "PBE0-D3(BJ)": 101.0, "r²SCAN-D4": 73.4, "range": "42.6 kJ/mol, 42% of their mean size", "signs": "agree"}, "of_which_zero_point_kJ_mol": -6.6, "entropy_at_298_K_J_mol_K": -178.0, "parting": ["Ir–C 2.30 Å, order 0.40; summed over that group's 5 donor atoms, 0.80", "H–O 1.34 Å, order 0.28"], "forming": ["Ir–O 2.04 Å, order 0.46", "H–C 1.28 Å, order 0.61"], "charge_on_the_first_reactants_atoms_e": 0.05, "structure_Å": "Ir 0.00 0.00 0.00; C -0.83 -1.22 -1.48; H -0.24 -2.14 -1.57; C -0.28 -0.05 -2.08; H 0.70 -0.15 -2.55; C -1.15 1.08 -2.63; H -2.11 0.67 -2.97; H -0.67 1.51 -3.53; C -1.35 2.18 -1.58; H -2.30 2.73 -1.75; H -0.54 2.92 -1.67; C -1.29 1.63 -0.17; H -1.04 2.40 0.58; C -2.03 0.50 0.30; H -2.29 0.48 1.36; C -3.00 -0.27 -0.60; H -3.43 0.41 -1.35; H -3.85 -0.62 0.01; C -2.31 -1.46 -1.27; H -2.80 -1.72 -2.22; H -2.40 -2.35 -0.62; C 0.28 -0.66 2.82; H -0.59 -1.21 3.18; C 1.59 -1.08 2.85; H 1.94 -2.04 3.22; C 2.42 -0.10 2.15; H 3.49 0.05 2.37; C 1.54 1.01 1.83; H 1.86 1.98 1.45; C 0.23 0.66 2.19; H -0.59 1.36 2.32; C 2.18 -2.05 -0.93; H 1.97 -1.91 -2.01; H 3.26 -2.22 -0.82; H 1.65 -2.97 -0.60; O 1.81 -0.93 -0.18; H 2.38 -0.65 1.00"}], "lowest_complexes_found": [{"what": "the products' complex", "enthalpy_over_the_free_reactants_at_298_K_kJ_mol": {"ωB97M-V": 87.9, "PW6B95-D3(BJ)": 86.0, "PBE0-D3(BJ)": 80.0, "r²SCAN-D4": 53.7, "range": "34.2 kJ/mol, 44% of their mean size", "signs": "agree"}, "entropy_at_298_K_J_mol_K": -172.1, "parting": ["Ir–C 2.25 Å, order 0.47; summed over that group's 5 donor atoms, 1.02", "H–O 4.62 Å, order 0.00"], "forming": ["Ir–O 1.98 Å, order 0.70", "H–C 1.10 Å, order 0.92"], "charge_on_the_first_reactants_atoms_e": 0.2}]}], "rates": {"°C": [100, 200, 300, 400], "log10_rate_constant_cm3_per_molecule_and_s": {"ωB97M-V": [-35.5, -29.8, -26.3, -24.4], "PW6B95-D3(BJ)": [-34.4, -28.9, -25.9, -24.1], "PBE0-D3(BJ)": [-34.6, -29.0, -25.5, -23.3], "r²SCAN-D4": [-31.6, -26.7, -23.5, -21.4], "range": [3.9, 3.1, 2.8, 3.0]}, "ωB97M-V_log10_chance_per_collision": [-26.1, -20.4, -17.0, -15.1], "ωB97M-V_limited_at_300_°C_by": "a saddle", "ωB97M-V_tunnelling_factor_at_the_highest_saddle": [1.0, 1.0, 1.0, 1.0]}, "run_times": ["search over shapes, conformers and spins, with the learned potential OrbMol-v2, 2 runs (26 to 31 atoms): 109 to 260 s each on 16 vCPUs (AMD EPYC).", "ωB97X-D3(BJ) relaxations and vibrations, and single points in four functionals, in PySCF (31 atoms): 3,914 s on 16 vCPUs (AMD EPYC).", "search over shapes, conformers and spins, with the learned potential OrbMol-v2, 2 runs (6 to 11 atoms): 12 to 20 s each on 4 vCPUs (AMD EPYC).", "ωB97X-D3(BJ) relaxations and vibrations, and single points in four functionals, in PySCF, 2 runs (6 to 11 atoms): 31 to 154 s each on 4 vCPUs (AMD EPYC).", "ωB97X-D3(BJ) relaxations and vibrations, and single points in four functionals, in PySCF (26 atoms): 4,211 s on 8 vCPUs (AMD EPYC).", "search for a reaction's path, with the learned potential OrbMol-v2, 2 runs (37 atoms): 2,759 to 2,779 s each on 16 vCPUs (AMD EPYC).", "ωB97X-D3(BJ) saddle search and vibrations, and single points in four functionals, in PySCF (37 atoms): 6,528 s on 16 vCPUs (AMD EPYC).", "ωB97X-D3(BJ) relaxation of a complex, its vibrations, and single points in four functionals, in PySCF (37 atoms): 8,343 s on 16 vCPUs (Intel Xeon)."]}